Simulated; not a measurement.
{"series": "Adsorption of fluorinating gases on fluorinated wurtzite ZnO(10-10), with 11.9 F per nm²", "what_changes": "the gas", "about": "These values are gathered from the members' own records, and the series may have further members that aren't given here. A pair of members is compared in the methods that have both. The methods disagree on it if two put it in opposite orders, each by more than any stated margin, and it's otherwise too close to tell if one is within that margin. Signs are counted likewise. A percentage is null where the mean size is within the margin. Agreement between methods doesn't show that they're right.", "quantities": [{"quantity": "adsorption energy, in eV", "methods_and_checks": ["Plane-wave PAW DFT, with one adsorbate in a periodic slab's cell. A learned potential proposed the poses, r²SCAN+rVV10 relaxed the best, and the other functionals took its lowest structure, which they relaxed again on metals and left as it was elsewhere, so another form may be lower in them. Each value is for the lowest structure found in which the adsorbate stays whole, counted from the clean slab and the free adsorbate, and is negative for binding. A member that reacted in every start, or in effect in its lowest structure, is missing. Reactions weren't searched for and no barrier was calculated, so a member with no remark on a lower product may be only metastable too. Members can also differ in their cell, as each one's coverage shows, and unlike surfaces in their slab's thickness and in how fully they're ended."], "members": [{"member": "HF", "note": "0.7 per nm²; hydrogen-bonded; counted from a metastable form of the clean slab; the search also met a lower product of a reaction, at -1.30 eV in r²SCAN+rVV10; its class is unchecked against measurements", "r²SCAN+rVV10": -0.61, "rev-vdW-DF2": -0.41, "RPBE-D3": -0.33, "HSE06-D3": -0.43, "ωB97M-V": -0.53}, {"member": "F2", "note": "0.7 per nm²; no bond to the surface; counted from a metastable form of the clean slab; the search also met a lower product of a reaction, at -3.61 eV in r²SCAN+rVV10; its class is unchecked against measurements", "r²SCAN+rVV10": -0.29, "rev-vdW-DF2": -0.15, "RPBE-D3": -0.05, "HSE06-D3": -0.06, "ωB97M-V": -0.16}, {"member": "NF3", "note": "0.7 per nm²; no bond to the surface; counted from a metastable form of the clean slab; the search also met a lower product of a reaction, at -4.60 eV in r²SCAN+rVV10; its class is unchecked against measurements", "r²SCAN+rVV10": -0.36, "rev-vdW-DF2": -0.15, "RPBE-D3": -0.02, "HSE06-D3": -0.15, "ωB97M-V": -0.29}, {"member": "SF6", "note": "0.7 per nm²; no bond to the surface; counted from a metastable form of the clean slab; its class is unchecked against measurements", "r²SCAN+rVV10": -0.37, "rev-vdW-DF2": -0.2, "RPBE-D3": -0.17, "HSE06-D3": -0.26, "ωB97M-V": -0.32}, {"member": "ClF3", "note": "0.7 per nm²; F bonded to the surface's Zn at 2.09 Å, reaching below the outermost atoms; counted from a metastable form of the clean slab; the search also met a lower product of a reaction, at -1.68 eV in r²SCAN+rVV10; its class is unchecked against measurements", "r²SCAN+rVV10": -0.84, "rev-vdW-DF2": -0.57, "RPBE-D3": -0.31, "HSE06-D3": -0.5, "ωB97M-V": -0.67}, {"member": "XeF2", "note": "0.7 per nm²; F bonded to the surface's Zn at 2.17 Å; counted from a metastable form of the clean slab; the search also met a lower product of a reaction, at -1.33 eV in r²SCAN+rVV10; its class is unchecked against measurements", "r²SCAN+rVV10": -0.78, "rev-vdW-DF2": -0.52, "RPBE-D3": -0.37, "HSE06-D3": -0.62, "ωB97M-V": -0.77}], "agreement": {"margin": 0.05, "all methods": {"on_each_member's_sign": {"agree": 4, "disagree": 0, "too_close_to_tell": 2}, "on_each_pair's_order": {"agree": 9, "disagree": 1, "too_close_to_tell": 5}}, "rev-vdW-DF2 against r²SCAN+rVV10": {"on_each_member's_sign": {"agree": 6, "disagree": 0}, "on_each_pair's_order": {"agree": 11, "disagree": 0, "too_close_to_tell": 4}, "mean_difference": 0.208, "mean_absolute_difference_as_percent_of_the_mean_size": 38.5, "mean_absolute_difference_in_changes_between_members_as_percent_of_their_mean_size": 21.9}, "RPBE-D3 against r²SCAN+rVV10": {"on_each_member's_sign": {"agree": 4, "disagree": 0, "too_close_to_tell": 2}, "on_each_pair's_order": {"agree": 10, "disagree": 1, "too_close_to_tell": 4}, "mean_difference": 0.333, "mean_absolute_difference_as_percent_of_the_mean_size": 61.5, "mean_absolute_difference_in_changes_between_members_as_percent_of_their_mean_size": 52.2}, "HSE06-D3 against r²SCAN+rVV10": {"on_each_member's_sign": {"agree": 6, "disagree": 0}, "on_each_pair's_order": {"agree": 13, "disagree": 1, "too_close_to_tell": 1}, "mean_difference": 0.205, "mean_absolute_difference_as_percent_of_the_mean_size": 37.8, "mean_absolute_difference_in_changes_between_members_as_percent_of_their_mean_size": 32.7}, "ωB97M-V against r²SCAN+rVV10": {"on_each_member's_sign": {"agree": 6, "disagree": 0}, "on_each_pair's_order": {"agree": 13, "disagree": 1, "too_close_to_tell": 1}, "mean_difference": 0.085, "mean_absolute_difference_as_percent_of_the_mean_size": 15.7, "mean_absolute_difference_in_changes_between_members_as_percent_of_their_mean_size": 24.7}}}]}